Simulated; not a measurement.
{"formula": "Ba28Al11", "space_group": "Imm2", "property": "magnetic ground state among collinear orders", "method": {"name": "r²SCAN", "program": "dft", "known_error": "On metals with no moment on V to Ni or in an f shell in our tests, it told rightly whether a magnet has a net moment or is an antiferromagnet in 4 of 7, gave moments to 7 of 18 that have no magnetic order, and made weak magnets' moments several times too large. Its competing phases and elements may have used any of our builds. Put on one zero, their energies agreed within 0.13 meV per atom in nine of ten, but about one magnetic run in fifty ended in another state."}, "notes": ["The moments are spins alone, and a site's is that within a sphere whose radius is about 0.4 of its atom's shortest bond.", "A label such as Ba4 counts that element's sites, in the structure's order.", "The polarisation is averaged over about 0.1 eV."], "caution": "Some of these results are doubtful; see the notes after them.", "values": {"magnetic_order": "ferromagnetic", "kind_of_order_is_decided_in_this_method": false, "net_moment_μB_per_formula_unit": 1.39, "magnetisation_T": 0.009, "site_moments_μB": {"Ba4": 0.05, "Ba5": 0.05, "Ba8": 0.03, "Ba9": 0.05, "Ba10": 0.04, "Ba15": 0.03, "Al1": -0.06, "Al2": -0.26, "Al3": -0.08, "Al4": -0.18, "Al5": -0.08, "Al6": -0.09}, "spin_polarisation_at_fermi_level_percent": 66, "list_of_orders": [{"order": "parallel spins", "energy_meV_per_magnetic_atom": 0}, {"order": "spins opposed in none of the Al2–Al4 pairs at 10.53 Å and all of the Al2–Al2 pairs at 12.67 Å", "energy_meV_per_magnetic_atom": 1.4}, {"order": "spins opposed in half of the Al2–Al4 pairs at 10.53 Å and all of the Al2–Al2 pairs at 12.67 Å", "energy_meV_per_magnetic_atom": 3.3}]}, "structure": {"cell": {"a": 5.991, "b": 69.489, "c": 8.472}, "sites": [["Ba", "2a", 0, 0, 0], ["Ba", "2b", 0, 0.5, 0.1848], ["Ba", "4d", 0, 0.0441, 0.6213], ["Ba", "4d", 0, 0.0596, 0.0758], ["Ba", "4d", 0, 0.1181, 0.7649], ["Ba", "4d", 0, 0.1367, 0.209], ["Ba", "4d", 0, 0.1768, 0.8345], ["Ba", "4d", 0, 0.2246, 0.2166], ["Ba", "4d", 0, 0.238, 0.7503], ["Ba", "4d", 0, 0.2941, 0.0726], ["Ba", "4d", 0, 0.3181, 0.6495], ["Ba", "4d", 0, 0.3536, 0.0298], ["Ba", "4d", 0, 0.404, 0.6594], ["Ba", "4d", 0, 0.4169, 0.1345], ["Ba", "4d", 0, 0.4697, 0.7874], ["Al", "2a", 0, 0, 0.4057], ["Al", "4d", 0, 0.0912, 0.4075], ["Al", "4d", 0, 0.1795, 0.4286], ["Al", "4d", 0, 0.2745, 0.4552], ["Al", "4d", 0, 0.3601, 0.4328], ["Al", "4d", 0, 0.4577, 0.3916]], "relaxed_in": "r²SCAN", "starting_structure": "a guess, made by putting other elements into a known structure and scaling its cell"}, "ground_state": {"method": "r²SCAN", "program": "dft", "energy_above_hull_meV_per_atom": 24}, "notes_on_the_results": {"notes": ["By their coarse meshes of k-points, the list's energies can be several meV off.", "The magnetic order is undecided, since the lowest states are too close to rank with confidence. One of them has opposed spins and no net moment, and the values are for another. DFT often gives a metal weak moments that the real one lacks, so this one's may not be real.", "This is the lowest state found from 16 collinear starts. The list's distances and energies, per magnetic atom, are from rougher runs with fewer k-points, on the structure relaxed from parallel spins. With the full k-points, and relaxed only where that promised a gain, the best other state lies 1.4 meV per magnetic atom higher. The list leaves out further states, from +4.5 up. The atoms that count as magnetic here are 4/11 of the Al."]}}